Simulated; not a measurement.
{"series": "Pairs of Al on a site of Si with a defect on a site of Si in orthorhombic Si2N2O, at the charge +1", "what_changes": "the partner", "about": "These values are gathered from the members' own records, and the series may have further members that aren't given here. A pair of members is compared in the methods that have both. The methods disagree on it if two put it in opposite orders, each by more than any stated margin, and it's otherwise too close to tell if one is within that margin. Signs are counted likewise. A percentage is null where the mean size is within the margin. Agreement between methods doesn't show that they're right.", "quantities": [{"quantity": "the relaxation volume with the Fermi level tied to the conduction band's edge, in Å³", "methods_and_checks": ["Plane-wave PAW DFT, from supercells' stresses, with each method on its own lattice. Against measurements, and as a share of their mean size, HSE06 missed the volumes of 12 dopants in Si, Ge, GaAs and diamond by 20% on average, the pressure shifts of 16 levels in Si, Ge, GaAs and InP by 19%, and the traceless dipoles of 6 defects in Si and diamond by 26%, with every clear sign right. Most of those levels' shifts are largely the band's own. No other host was checked, and so no oxide or nitride."], "members": [{"member": "Al on a site of Si", "HSE06": 20.5, "DD-r²SCAN": 20.9, "HSEsol": 20.0}, {"member": "B on a site of Si", "HSE06": 4.6, "DD-r²SCAN": 5.6, "r²SCAN": 6.2}, {"member": "P on a site of Si", "HSE06": 8.7, "DD-r²SCAN": 9.4, "HSEsol": 8.4}], "agreement": {"margin": 0.7, "all methods": {"on_each_member's_sign": {"agree": 3, "disagree": 0}, "on_each_pair's_order": {"agree": 3, "disagree": 0}}, "DD-r²SCAN against HSE06": {"on_each_member's_sign": {"agree": 3, "disagree": 0}, "on_each_pair's_order": {"agree": 3, "disagree": 0}, "mean_difference": 0.7, "mean_absolute_difference_as_percent_of_the_mean_size": 6.2, "mean_absolute_difference_in_changes_between_members_as_percent_of_their_mean_size": 3.8}, "HSEsol against HSE06": {"on_each_member's_sign": {"agree": 2, "disagree": 0}, "on_each_pair's_order": {"agree": 1, "disagree": 0}, "mean_difference": -0.4, "mean_absolute_difference_as_percent_of_the_mean_size": 2.7, "mean_absolute_difference_in_changes_between_members_as_percent_of_their_mean_size": 1.7}}}]}